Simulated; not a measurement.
{"formula": "Ta2SiH", "space_group": "I4/mcm", "property": "Bader charges", "method": {"name": "r²SCAN, with Bader's analysis of the density", "program": "our DFT code", "known_error": "In our tests on over 100 crystals, our DFT code's and VASP's mean charges of an element differed by 0.01 e in the median, and by about 0.3 e at most, in perchlorates, where our DFT code's match a calculation with all the electrons."}, "notes": ["A Bader charge is not an oxidation state: in a salt it's usually smaller, and in an alloy it also counts how the atoms share the space.", "Our own script averages the atoms' charges, and gives any maximum of the density on a bond between two like atoms of a non-metal or metalloid to those atoms.", "Electrons between the atoms, as in an electride, count as an atom's unless the density has a maximum there.", "The values leave out spin–orbit coupling."], "structure": {"cell": {"a": 6.185, "c": 5.196}, "sites": [["Ta", "8h", 0.1672, 0.6672, 0], ["Si", "4a", 0, 0, 0.25], ["H", "4b", 0, 0.5, 0.25]], "relaxed_in": "r²SCAN", "starting_structure": "a guess, made by putting other elements into another crystal's structure, and relaxing or resizing it with learned potentials"}, "values": {"mean_charges_e": {"Ta": 0.97, "Si": -1.29, "H": -0.66}, "mean_basin_volumes_Å3": {"Ta": 14.5, "Si": 16.2, "H": 4.5}}, "ground_state": {"method": "r²SCAN", "program": "our DFT code", "energy_above_hull_meV_per_atom": 0, "magnetic_order": "none"}, "run_times": {"this_property": ["Our DFT code, r²SCAN single point with Bader charges (8 atoms, 864 k-points): 11 s on 4 vCPUs (AMD EPYC)."]}}